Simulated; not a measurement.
{"series": "incorporation of an adatom, as the strain changes (dopant: Bi; crystal: Si; face: (001)-2×1; cover: none)", "what_changes": "the strain", "about": "These values are gathered from the members' own records, and the series may have further members that aren't given here. A pair of members is compared in the methods that have both. The methods disagree on it if two put it in opposite orders, each by more than any stated margin, and it's otherwise too close to tell if one is within that margin. Signs are counted likewise. A percentage is null where the mean size is within the margin. Agreement between methods doesn't show that they're right.", "quantities": [{"quantity": "the incorporation energy, in eV", "methods_and_checks": ["Plane-wave PAW DFT on slabs in the DFT code, with no zero-point terms. A learned potential proposed the structures, r²SCAN+rVV10 converged them, and any other method is a single point on those. This sort of energy hasn't been checked against measurements. RPBE has no dispersion term, so can put a state that dispersion binds, as it does a large adsorbed molecule, far too high. The methods' agreement is therefore also counted without it."], "members": [{"member": "strained by −3.0% in its plane", "HSE06-D3(BJ)": -0.25, "rev-vdW-DF2": -0.18, "RPBE": 0.04}, {"member": "strained by −1.5% in its plane", "r²SCAN+rVV10": -0.16, "HSE06-D3(BJ)": -0.22, "RPBE": 0.04}, {"member": "none", "r²SCAN+rVV10": -0.15, "HSE06-D3(BJ)": -0.19, "RPBE": 0.03}, {"member": "strained by +1.5% in its plane", "note": "Its own record lists a doubt.", "r²SCAN+rVV10": -0.16, "HSE06-D3(BJ)": -0.13, "rev-vdW-DF2": 0.0}, {"member": "strained by +3.0% in its plane", "note": "Its own record lists a doubt. In one of its states a bare dimer is flat, and the methods disagree on what that costs. The program warned of one of its states in RPBE.", "r²SCAN+rVV10": -0.21, "HSE06-D3(BJ)": -0.18, "rev-vdW-DF2": -0.12, "RPBE": 0.03}]}]}